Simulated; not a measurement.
{"material": "P4₂/nmc HfO₂(100) on Pnma NaMgF₃(010)", "family": "junctions of semiconductors and insulators", "design": {"substrate": "NaMgF3", "film": "HfO2 P4_2/nmc", "fit": 1}, "method": "One abrupt interface between two stoichiometric slabs in vacuum, at 0 K, with the film strained to the substrate. Indices are on the axes of each space group's standard setting. Each crystal was relaxed beforehand in r²SCAN+rVV10 in VASP. The learned potential PET-MAD ranked its faces and endings, and with D3 chose the arrangement, and but for magnetic metals and some other magnets set the film's thinning and inner displacements and each slab's far face, which DFT holds as they are. r²SCAN+rVV10 in our DFT code (PAW, 480 eV, dipole correction) relaxed up to 6 Å on each side of the interface, and the same atoms of each slab alone, for up to three pairs of endings. The values are those of the pair with the highest work of separation less the cost of its two cuts, which is the potential's less what the bare slabs gain in DFT. Band edges are those of the unstrained bulk crystals in HSE06, plus any spin–orbit shift from r²SCAN in VASP, lined up by the atoms' potentials in each slab's middle, and followed to the interface along any field there.", "check_against_measurements": {"summary": "The valence offsets were compared with published measurements on 103 pairs, whatever face was measured, and the conduction offsets on 40, many of them derived from measured gaps. They were 0.91 and 0.93 eV off (root mean square). Half of the valence offsets were within 0.38 eV, but 19 missed by over 1 eV, and the worst by 3.9 eV. Sorted afterwards, those with a face that is said to be made neutral by a partly filled plane, or with a warning of a field, did no better than predicting no change, and those with a gap of over 6 eV were about 1.2 eV off. The work and the dipole are unchecked. About a fifth of the library was added after this comparison: most of its magnets, ordered alloys and semimetals, every crystal of over 24 atoms, and those with Pr, Nd or a noble gas.", "properties": {"valence offset": {"bar": "missed, with a mean error in a change of 0.92 eV, against a bar of 0.35 and 1.76 for predicting no change", "least_change_taken_as_resolved": "0.95 eV"}, "conduction offset": {"bar": "missed, with a mean error in a change of 0.70 eV, against a bar of 0.35 and 1.42 for predicting no change", "least_change_taken_as_resolved": "0.95 eV"}}}, "warnings": ["Nothing tests how far the two crystals would react in time, or whether this interface could be grown. Other faces, endings or oxygen contents can give very different values."], "caution": "Some of these results are doubtful; see the notes after them.", "substrate": {"formula": "NaMgF3", "space_group": "Pnma", "lattice_lengths_A": [5.442, 7.553, 5.269], "face": "(010)", "cells_in_the_ending": 1, "outer_planes_before_relaxing": "F₂, Mg₂ at 0.4 Å, F₂ at 0.8 Å, Na₂F₂ at 2.3 Å", "on_the_relaxed_bare_face": "each element's outermost atom lies at a depth of 0.0 Å for F, 0.4 Å for Mg and 2.2 Å for Na", "hse06_gap_eV": 9.61, "r2scan_rvv10_gap_without_spin_orbit_coupling_eV": 8.16, "spin_orbit_coupling_included": false, "bare_ionisation_energy_eV": 9.76, "bare_electron_affinity_eV": 0.15}, "film": {"formula": "HfO2", "space_group": "P4_2/nmc", "lattice_lengths_A": [3.564, 3.564, 5.152], "face": "(100)", "cells_in_the_ending": 1, "outer_planes_before_relaxing": "HfO₂, HfO₂ at 1.8 Å", "on_the_relaxed_bare_face": "each element's outermost atom lies at a depth of 0.0 Å for O and 0.3 Å for Hf", "note": "The lattice lengths are the unstrained crystal's, and the bare levels the strained film's.", "hse06_gap_eV": 6.3, "r2scan_rvv10_gap_without_spin_orbit_coupling_eV": 5.16, "spin_orbit_coupling_included": true, "bare_ionisation_energy_eV": 7.22, "bare_electron_affinity_eV": 0.92}, "fit": "3 cells of HfO₂(100) on 2 of NaMgF₃(010), with [001] along [001], in 57.3 Å² and 199 atoms; the film is strained by +2.3% and +1.8% in the plane and −1.2% along its normal", "values": {"valence_offset_eV": 2.6, "conduction_offset_eV": -0.7, "work_of_separation_J_per_m2": 1.37, "shortest_distance_across_A": 2.06, "interface_dipole_eV": 0.07, "alignment": "straddling (type I), with the lower conduction edge in HfO₂ and the higher valence edge in HfO₂"}, "standard_errors": {}, "definitions": {"valence_offset_eV": "The film's valence edge less the substrate's.", "conduction_offset_eV": "The film's conduction edge less the substrate's.", "work_of_separation_J_per_m2": "The energy to part the interface into two relaxed slabs, with the film still strained.", "shortest_distance_across_A": "The shortest distance between an atom of the substrate and one of the film.", "interface_dipole_eV": "How far joining raises the film's levels against the substrate's, from where a common vacuum level puts them."}, "search": ["the learned potential PET-MAD, with D3's dispersion, relaxed 32 placings of 2 pairs of endings, and has a work of separation of 1.45 J/m² for this one", "NaMgF₃ ends, before relaxing and in one cell of its face, in F₂, Mg₂ at 0.4 Å, F₂ at 0.8 Å, Na₂F₂ at 2.3 Å", "HfO₂ ends, before relaxing and in one cell of its face, in HfO₂, HfO₂ at 1.8 Å"], "other_endings": ["in the same DFT with NaMgF₃ ending in Na₂F₂, F₂ at 1.5 Å, Mg₂ at 1.9 Å, F₂ at 2.3 Å, which ranks 0.42 J/m² behind: valence offset +3.60 eV, conduction offset +0.30 eV, dipole +1.60 eV and work of separation 0.95 J/m², with a bare ionisation energy of 9.22 eV for NaMgF₃ and O–Na nearest across (its joined cell's furthest atom, of O, moved 0.72 Å)"], "bonding": "shortest distance across 2.06 Å (O–Mg, the film's atom first); contacts within 1.17 times their covalent radii and 0.7 Å of both atoms' shortest: O–Mg 5.2 per nm² at 2.06–2.10 Å, Hf–F 5.2 per nm² at 2.14–2.15 Å", "structure": {"cell_A": [[5.269, 0.0, 0.0], [0.0, 10.884, 0.0], [0.0, 0.0, 50.4]], "symbols": "Na Na F F F F Mg Mg F F Na Na F F F F Mg Mg F F Na Na F F F F Mg Mg F F Na Na F F F F Mg Mg F F Na Na F F F F Mg Mg F F Na Na F F F F Mg Mg F F Na Na F F F F Mg Mg F F Na Na F F F F Mg Mg F F Na Na F F F F Mg Mg F F Na Na F F F F Mg Mg F F Hf O O Hf O O Hf O O Hf O O Hf O O Hf O O Hf O O Hf O O Hf O O Hf O O Hf O O Hf O O Hf O O Hf O O Hf O O Hf O O Hf O O Hf O O Hf O O Hf O O Hf O O Hf O O Hf O O Hf O O Hf O O Hf O O Hf O O Hf O O Hf O O Hf O O Hf O O Hf O O Hf O O", "substrate_atoms": 100, "positions_from_the_learned_potential_A": [[2.7, 0.33, 6.77], [5.2, 3.05, 6.76], [3.04, 2.55, 6.59], [4.86, 5.27, 6.59], [1.02, 1.64, 8.14], [1.61, 4.36, 8.14], [0.01, 0.01, 8.49], [2.62, 2.73, 8.49], [4.24, 3.81, 8.87], [3.67, 1.09, 8.87], [2.71, 5.14, 10.42], [5.19, 2.42, 10.42], [2.13, 2.89, 10.4], [0.5, 0.17, 10.4], [3.68, 1.1, 11.92], [4.22, 3.82, 11.92], [2.63, 2.72, 12.3], [0.0, 0.0, 12.3], [1.59, 4.34, 12.69], [1.05, 1.62, 12.69], [2.56, 0.3, 14.19], [0.07, 3.02, 14.19], [3.14, 2.55, 14.19], [4.76, 5.27, 14.19], [1.05, 1.62, 15.7], [1.59, 4.34, 15.7], [0.0, 0.0, 16.08], [2.63, 2.72, 16.08], [4.22, 3.82, 16.46], [3.68, 1.1, 16.46], [2.71, 5.15, 17.97], [5.19, 2.43, 17.97], [2.13, 2.89, 17.97], [0.51, 0.17, 17.97], [3.68, 1.1, 19.58], [4.21, 3.8, 19.42], [2.64, 2.73, 19.91], [0.0, 0.02, 19.9], [1.61, 4.35, 20.22], [1.06, 1.63, 20.3], [2.56, 0.25, 21.86], [0.09, 2.84, 21.92], [3.1, 2.62, 21.91], [4.73, 5.06, 21.63], [1.24, 1.5, 23.52], [1.45, 4.35, 23.41], [0.13, 10.78, 23.88], [2.59, 2.85, 23.85], [4.18, 4.15, 24.15], [3.93, 1.3, 24.21], [2.7, 5.77, 6.77], [5.2, 8.49, 6.76], [3.04, 7.99, 6.59], [4.86, 10.71, 6.59], [1.02, 7.08, 8.14], [1.61, 9.81, 8.14], [0.01, 5.45, 8.49], [2.62, 8.17, 8.49], [4.24, 9.25, 8.87], [3.67, 6.53, 8.87], [2.71, 10.59, 10.42], [5.19, 7.86, 10.42], [2.13, 8.33, 10.4], [0.5, 5.61, 10.4], [3.68, 6.54, 11.92], [4.22, 9.26, 11.92], [2.63, 8.16, 12.3], [0.0, 5.44, 12.3], [1.59, 9.78, 12.69], [1.05, 7.06, 12.69], [2.56, 5.74, 14.19], [0.07, 8.46, 14.19], [3.14, 7.99, 14.19], [4.76, 10.71, 14.19], [1.05, 7.06, 15.7], [1.59, 9.78, 15.7], [0.0, 5.44, 16.08], [2.63, 8.16, 16.08], [4.22, 9.26, 16.46], [3.68, 6.54, 16.46], [2.71, 10.59, 17.97], [5.19, 7.87, 17.97], [2.13, 8.34, 17.97], [0.51, 5.62, 17.97], [3.68, 6.54, 19.5], [4.22, 9.29, 19.51], [2.62, 8.17, 19.86], [0.0, 5.4, 19.82], [1.57, 9.8, 20.26], [1.03, 7.06, 20.2], [2.58, 5.74, 21.67], [0.03, 8.54, 21.65], [3.12, 8.11, 21.73], [4.81, 10.78, 21.92], [0.99, 7.05, 22.96], [1.55, 9.65, 23.33], [5.23, 5.59, 23.38], [2.5, 8.0, 23.64], [4.15, 9.06, 24.13], [3.57, 6.43, 23.61], [3.85, 1.4, 43.47], [2.73, 3.21, 43.81], [5.18, 3.21, 43.75], [1.28, 3.21, 42.26], [2.45, 1.4, 42.01], [5.15, 1.4, 41.95], [4.34, 1.4, 40.05], [3.43, 3.21, 40.04], [0.78, 3.21, 40.21], [1.8, 3.21, 38.4], [2.8, 1.4, 38.4], [0.17, 1.4, 38.4], [4.41, 1.39, 36.64], [3.41, 3.21, 36.64], [0.76, 3.2, 36.64], [1.8, 3.21, 34.88], [2.8, 1.4, 34.88], [0.17, 1.4, 34.88], [4.41, 1.39, 33.12], [3.41, 3.21, 33.12], [0.76, 3.2, 33.12], [1.8, 3.21, 31.36], [2.8, 1.4, 31.36], [0.17, 1.4, 31.36], [4.29, 1.47, 29.71], [3.35, 3.3, 29.56], [0.73, 3.18, 29.6], [1.46, 3.2, 27.68], [2.59, 1.39, 27.93], [0.02, 1.27, 27.93], [3.99, 1.32, 26.35], [2.76, 3.02, 25.93], [0.04, 3.09, 26.23], [3.85, 5.03, 43.47], [2.73, 6.84, 43.81], [5.18, 6.84, 43.75], [1.28, 6.84, 42.26], [2.45, 5.03, 42.01], [5.15, 5.03, 41.95], [4.34, 5.03, 40.05], [3.43, 6.84, 40.04], [0.78, 6.84, 40.21], [1.8, 6.84, 38.4], [2.8, 5.03, 38.4], [0.17, 5.03, 38.4], [4.41, 5.02, 36.64], [3.41, 6.83, 36.64], [0.76, 6.83, 36.64], [1.8, 6.84, 34.88], [2.8, 5.03, 34.88], [0.17, 5.03, 34.88], [4.41, 5.02, 33.12], [3.41, 6.83, 33.12], [0.76, 6.83, 33.12], [1.8, 6.84, 31.36], [2.8, 5.03, 31.36], [0.17, 5.03, 31.36], [4.39, 5.09, 29.7], [3.47, 6.83, 29.77], [0.81, 6.82, 29.5], [1.28, 6.91, 27.42], [2.52, 5.13, 27.43], [0.01, 4.97, 27.85], [4.1, 4.75, 26.21], [2.28, 7.58, 25.68], [4.95, 6.65, 26.01], [3.85, 8.65, 43.47], [2.73, 10.47, 43.81], [5.18, 10.47, 43.75], [1.28, 10.47, 42.26], [2.45, 8.65, 42.01], [5.15, 8.65, 41.95], [4.34, 8.66, 40.05], [3.43, 10.47, 40.04], [0.78, 10.47, 40.21], [1.8, 10.47, 38.4], [2.8, 8.65, 38.4], [0.17, 8.65, 38.4], [4.41, 8.65, 36.64], [3.41, 10.46, 36.64], [0.76, 10.46, 36.64], [1.8, 10.47, 34.88], [2.8, 8.65, 34.88], [0.17, 8.65, 34.88], [4.41, 8.65, 33.12], [3.41, 10.46, 33.12], [0.76, 10.46, 33.12], [1.8, 10.47, 31.36], [2.8, 8.65, 31.36], [0.17, 8.65, 31.36], [4.35, 8.68, 29.66], [3.49, 10.5, 29.77], [0.83, 10.32, 29.58], [1.38, 10.45, 27.61], [2.64, 8.61, 27.95], [0.02, 8.66, 27.72], [3.86, 8.71, 26.23], [2.84, 10.49, 26.16], [0.11, 10.6, 25.93]], "relaxed_positions_A": [[2.7, 0.33, 6.77], [5.2, 3.05, 6.76], [3.04, 2.55, 6.59], [4.86, 5.27, 6.59], [1.02, 1.64, 8.14], [1.61, 4.36, 8.14], [0.01, 0.01, 8.49], [2.62, 2.73, 8.49], [4.24, 3.81, 8.87], [3.67, 1.09, 8.87], [2.71, 5.14, 10.42], [5.19, 2.42, 10.42], [2.13, 2.89, 10.4], [0.5, 0.17, 10.4], [3.68, 1.1, 11.92], [4.22, 3.82, 11.92], [2.63, 2.72, 12.3], [0.0, 0.0, 12.3], [1.59, 4.34, 12.69], [1.05, 1.62, 12.69], [2.56, 0.3, 14.19], [0.07, 3.02, 14.19], [3.14, 2.55, 14.19], [4.76, 5.27, 14.19], [1.05, 1.62, 15.7], [1.59, 4.34, 15.7], [0.0, 0.0, 16.08], [2.63, 2.72, 16.08], [4.22, 3.82, 16.46], [3.68, 1.1, 16.46], [2.71, 5.15, 17.97], [5.19, 2.43, 17.97], [2.13, 2.89, 17.97], [0.51, 0.17, 17.97], [3.68, 1.1, 19.56], [4.21, 3.8, 19.42], [2.65, 2.73, 19.91], [0.0, 0.03, 19.91], [1.62, 4.35, 20.22], [1.06, 1.63, 20.31], [2.56, 0.26, 21.87], [0.1, 2.86, 21.94], [3.11, 2.62, 21.9], [4.75, 5.08, 21.65], [1.24, 1.5, 23.5], [1.46, 4.35, 23.4], [0.13, 10.79, 23.88], [2.6, 2.85, 23.85], [4.2, 4.13, 24.16], [3.93, 1.29, 24.22], [2.7, 5.77, 6.77], [5.2, 8.49, 6.76], [3.04, 7.99, 6.59], [4.86, 10.71, 6.59], [1.02, 7.08, 8.14], [1.61, 9.81, 8.14], [0.01, 5.45, 8.49], [2.62, 8.17, 8.49], [4.24, 9.25, 8.87], [3.67, 6.53, 8.87], [2.71, 10.59, 10.42], [5.19, 7.86, 10.42], [2.13, 8.33, 10.4], [0.5, 5.61, 10.4], [3.68, 6.54, 11.92], [4.22, 9.26, 11.92], [2.63, 8.16, 12.3], [0.0, 5.44, 12.3], [1.59, 9.78, 12.69], [1.05, 7.06, 12.69], [2.56, 5.74, 14.19], [0.07, 8.46, 14.19], [3.14, 7.99, 14.19], [4.76, 10.71, 14.19], [1.05, 7.06, 15.7], [1.59, 9.78, 15.7], [0.0, 5.44, 16.08], [2.63, 8.16, 16.08], [4.22, 9.26, 16.46], [3.68, 6.54, 16.46], [2.71, 10.59, 17.97], [5.19, 7.87, 17.97], [2.13, 8.34, 17.97], [0.51, 5.62, 17.97], [3.68, 6.54, 19.5], [4.22, 9.3, 19.51], [2.62, 8.17, 19.86], [0.0, 5.41, 19.82], [1.57, 9.81, 20.26], [1.02, 7.06, 20.19], [2.58, 5.73, 21.68], [0.03, 8.54, 21.65], [3.12, 8.1, 21.73], [4.8, 10.79, 21.91], [0.99, 7.06, 22.95], [1.55, 9.65, 23.32], [5.23, 5.61, 23.42], [2.49, 8.0, 23.64], [4.15, 9.06, 24.14], [3.54, 6.41, 23.61], [3.86, 1.38, 43.47], [2.74, 3.2, 43.8], [5.18, 3.2, 43.75], [1.29, 3.2, 42.25], [2.46, 1.38, 42.0], [5.16, 1.38, 41.94], [4.34, 1.39, 40.04], [3.43, 3.2, 40.03], [0.78, 3.2, 40.21], [1.8, 3.2, 38.4], [2.8, 1.38, 38.4], [0.18, 1.39, 38.4], [4.41, 1.38, 36.64], [3.41, 3.19, 36.64], [0.77, 3.19, 36.64], [1.8, 3.2, 34.88], [2.8, 1.38, 34.88], [0.18, 1.39, 34.88], [4.41, 1.38, 33.12], [3.41, 3.19, 33.12], [0.77, 3.19, 33.12], [1.8, 3.2, 31.36], [2.8, 1.38, 31.36], [0.18, 1.39, 31.36], [4.29, 1.45, 29.7], [3.35, 3.28, 29.57], [0.72, 3.17, 29.6], [1.46, 3.19, 27.68], [2.59, 1.38, 27.93], [0.02, 1.25, 27.93], [3.99, 1.31, 26.36], [2.76, 3.02, 25.94], [0.04, 3.08, 26.23], [3.86, 5.01, 43.47], [2.74, 6.83, 43.8], [5.18, 6.83, 43.75], [1.29, 6.83, 42.25], [2.46, 5.01, 42.0], [5.16, 5.01, 41.94], [4.34, 5.02, 40.04], [3.43, 6.83, 40.03], [0.78, 6.83, 40.21], [1.8, 6.83, 38.4], [2.8, 5.01, 38.4], [0.18, 5.01, 38.4], [4.41, 5.01, 36.64], [3.41, 6.82, 36.64], [0.77, 6.82, 36.64], [1.8, 6.83, 34.88], [2.8, 5.01, 34.88], [0.18, 5.01, 34.88], [4.41, 5.01, 33.12], [3.41, 6.82, 33.12], [0.77, 6.82, 33.12], [1.8, 6.83, 31.36], [2.8, 5.01, 31.36], [0.18, 5.01, 31.36], [4.39, 5.07, 29.7], [3.47, 6.82, 29.77], [0.81, 6.81, 29.49], [1.29, 6.89, 27.42], [2.52, 5.12, 27.45], [0.01, 4.97, 27.84], [4.09, 4.75, 26.22], [2.29, 7.55, 25.68], [4.97, 6.63, 25.97], [3.86, 8.64, 43.47], [2.74, 10.45, 43.8], [5.18, 10.45, 43.75], [1.29, 10.45, 42.25], [2.46, 8.64, 42.0], [5.16, 8.64, 41.94], [4.34, 8.64, 40.04], [3.43, 10.46, 40.03], [0.78, 10.45, 40.21], [1.8, 10.45, 38.4], [2.8, 8.64, 38.4], [0.18, 8.64, 38.4], [4.41, 8.64, 36.64], [3.41, 10.45, 36.64], [0.77, 10.45, 36.64], [1.8, 10.45, 34.88], [2.8, 8.64, 34.88], [0.18, 8.64, 34.88], [4.41, 8.64, 33.12], [3.41, 10.45, 33.12], [0.77, 10.45, 33.12], [1.8, 10.45, 31.36], [2.8, 8.64, 31.36], [0.18, 8.64, 31.36], [4.35, 8.66, 29.65], [3.48, 10.48, 29.76], [0.82, 10.31, 29.58], [1.38, 10.43, 27.62], [2.64, 8.59, 27.95], [0.02, 8.64, 27.71], [3.86, 8.69, 26.23], [2.85, 10.47, 26.16], [0.12, 10.59, 25.93]], "largest_force_eV_per_A": 0.015}, "notes_on_the_results": {"warnings": ["The joined cell has rearranged, moving an atom of O in HfO₂ by 1.4 Å, and another search could end elsewhere."]}, "run_times": ["structure search with the learned potential PET-MAD and D3 (199 atoms): 402 s on 16 vCPUs (Intel Xeon).", "r²SCAN+rVV10 potentials and edges of a bulk crystal in our DFT code, 2 runs (6 to 20 atoms): 4 to 5 s each on 16 vCPUs (AMD EPYC).", "HSE06 band edges of a bulk crystal in our DFT code, 2 runs (6 to 20 atoms): 7 to 13 s each on 16 vCPUs (AMD EPYC).", "r²SCAN+rVV10 relaxation of a slab in our DFT code, 5 runs (99 to 199 atoms): 84 to 1,118 s each on 16 vCPUs (AMD EPYC).", "r²SCAN+rVV10 single point of a slab in our DFT code, 5 runs (99 to 199 atoms): 39 to 265 s each on 16 vCPUs (AMD EPYC, Intel Xeon)."]}